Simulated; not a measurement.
{"title": "C (adatom) + Si (top layer) → C (top layer) + Si (adatom), on Si(001)-2×1", "sort": "incorporation of an adatom", "process": "epitaxy on Si from the vapour, or its doping, pretreatment or contamination", "equation": "C (adatom) + Si (top layer) → C (top layer) + Si (adatom)", "surface": "Si(001)-2×1: rows of dimers, eight to a cell. It is clean.", "series": [{"series": "incorporation of an adatom, as the dopant changes (crystal: Si; face: (001)-2×1; cover: none)", "what_changes": "the dopant", "here": "C"}, {"series": "incorporation of an adatom, as the crystal changes (dopant: C; face: (001)-2×1; cover: none)", "what_changes": "the crystal", "here": "Si"}, {"series": "incorporation of an adatom, as the strain changes (dopant: C; crystal: Si; face: (001)-2×1; cover: none)", "what_changes": "the strain", "here": "none"}, {"series": "incorporation of an adatom, as the top layers change (dopant: C; crystal: Si; face: (001)-2×1; cover: none)", "what_changes": "the top layers", "here": "the crystal's own"}], "method": {"slab": "The slab has 7 atomic layers, and was built at the bulk's r²SCAN+rVV10 lattice constants. Its lowest two layers are held, as is the underside's ending of H. The top's reconstruction and cover were chosen, and weren't tested against others. For this record DFT relaxed all but the 64 held atoms of the slab's 145 (Si₁₁₂CH₃₂), in a periodic cell of 15.37 by 15.37 Å at 90° (2.36 nm²) that is 22.5 Å high.", "dft": "Plane-wave PAW DFT in our DFT code, with a cutoff of 510 eV (around which the plane waves fade out), the single k-point (0.25, 0.25), Gaussian smearing of 0.02 eV and a dipole correction. Structures were converged on r²SCAN+rVV10's own forces, to 0.03 eV/Å unless a doubt says otherwise, by our optimiser, in which a learned potential only chooses the next point. Each energy is then a single point with a search for lower electronic states, magnetic ones included. The values in HSE06-D3(BJ), rev-vdW-DF2 and RPBE are such single points on r²SCAN+rVV10's structures, and not those methods' own minima or saddles. RPBE has no dispersion term, so can put a state that dispersion binds, as it does a large adsorbed molecule, far too high.", "search": "Where a state's sites or forms were searched, that was done with the potential PET-MAD (PET-MAD-S 1.6, learned from r²SCAN without spin), with D3(BJ) added. DFT relaxed the lowest few, and its lowest is given, passing over any that were seen to have split or swapped atoms. A lower form may exist."}, "known_errors": ["This sort of energy hasn't been checked against measurements.", "On our structures, mostly of non-metals, VASP's single points repeated 133 of r²SCAN+rVV10's barriers to 0.008 eV on average (1% of their mean size), and 159 reaction energies to 0.012 eV (1%). A finer k-mesh moved such values by under 0.01 eV on average (under 1%), and by 0.17 eV at most.", "Energies are electronic ones, extrapolated to no smearing, with no zero-point, thermal or entropy terms and no spin–orbit coupling. They hold for this slab and coverage, and the slab's size wasn't varied for this case."], "values": [{"quantity": "incorporation energy", "definition": "The change in energy as an adatom of C and one Si atom of the top layer swap roles, which is negative where that is favoured. Each adatom is in the lowest place that was found near the site, other than those in which it enters the lattice, which can be lower. No path between the two was calculated.", "eV": {"r²SCAN+rVV10": -0.66, "HSE06-D3(BJ)": -0.66, "rev-vdW-DF2": -0.64, "RPBE": -0.63}, "agreement": "The slab's 3 methods with dispersion agree on the sign, and span 0.02 eV, or 3% of r²SCAN+rVV10's value. RPBE, without dispersion, has the same sign as r²SCAN+rVV10."}], "notes": ["HSE06-D3(BJ)'s values are less sure, since the program warned of the state “C as an adatom” and the state “C in the top layer, and the Si atom that it displaced as an adatom nearby” (dispersion reference change)."], "states": {"about": "All of these are r²SCAN+rVV10's, unless a key names another method. An atom's number is its place in the cell, and a bonded neighbour is any atom within about 1.3 times the sum of the covalent radii, which at a saddle can be a mere contact. Bader's charges are left out where their basins were doubtful, and on a slab with covalent bonds between like atoms, where their signs can mislead. Löwdin's are on another scale, and are too positive by the electrons that their orbitals miss, as their mean shows. A slab's gap and edges are those of the whole thin slab at its k-points, surface states and underside included, so they aren't the material's own. Those points omit Γ, so they can overstate even the slab's gap, and serve only to compare states. The dipole is the whole cell's, and is positive where its positive end is on top.", "each": [{"state": "C as an adatom", "formula": "Si₁₁₂CH₃₂", "forms_relaxed_by_dft": 5, "bonded_neighbours_Å": {"C145": "Si7 1.80, Si11 1.81, Si23 1.85", "Si11": "C145 1.81, Si12 2.34, Si27 2.44, Si23 2.46"}, "loewdin_charges_e": {"C145": -0.82, "Si11": 0.37, "mean of all atoms": 0.04}, "gap_eV": {"r²SCAN+rVV10": 0.46, "HSE06-D3(BJ)": 0.8}, "band_edges_from_the_vacuum_eV": {"r²SCAN+rVV10": {"highest_filled": -5.24, "lowest_empty": -4.78}, "HSE06-D3(BJ)": {"highest_filled": -5.38, "lowest_empty": -4.58}}, "dipole_e_Å": -0.3, "positions_Å": "Si7 8.72 4.11 15.03; Si11 8.56 7.41 15.10; Si12 10.83 7.62 14.58; Si23 7.71 5.77 13.48; Si27 7.73 9.38 13.91; C145 7.95 5.71 15.31"}, {"state": "C in the top layer, and the Si atom that it displaced as an adatom nearby", "formula": "Si₁₁₂CH₃₂", "forms_relaxed_by_dft": 8, "bonded_neighbours_Å": {"Si145": "Si12 2.36, Si28 2.39, Si16 2.41", "C11": "Si27 1.83, Si23 1.84, Si12 1.85"}, "loewdin_charges_e": {"Si145": -0.02, "C11": -0.91, "mean of all atoms": 0.04}, "gap_eV": {"r²SCAN+rVV10": 0.47, "HSE06-D3(BJ)": 0.82}, "band_edges_from_the_vacuum_eV": {"r²SCAN+rVV10": {"highest_filled": -5.18, "lowest_empty": -4.71}, "HSE06-D3(BJ)": {"highest_filled": -5.32, "lowest_empty": -4.5}}, "dipole_e_Å": -0.25, "positions_Å": "C11 8.41 7.68 14.42; Si12 10.22 7.78 14.83; Si16 10.76 11.34 15.02; Si23 7.82 6.05 13.79; Si27 7.75 9.25 13.78; Si28 11.49 9.58 13.59; Si145 11.62 9.30 15.96"}]}, "run_times": ["relaxations with the learned potential PET-MAD and D3(BJ), 2 runs (145 atoms): 350 to 486 s each on 8 vCPUs (AMD EPYC).", "r²SCAN+rVV10 relaxation in our DFT code, with the learned potential PET-MAD choosing the steps, 13 runs (145 atoms): 58 to 219 s each on 16 vCPUs (AMD EPYC).", "r²SCAN+rVV10 single point in our DFT code, with a search for lower electronic states, 13 runs (145 atoms): 113 to 216 s each on 16 vCPUs (AMD EPYC).", "rev-vdW-DF2 single point in our DFT code, with a search for lower electronic states, 2 runs (145 atoms): 51 to 53 s each on 16 vCPUs (AMD EPYC).", "RPBE single point in our DFT code, with a search for lower electronic states, 2 runs (145 atoms): 42 to 89 s each on 16 vCPUs (AMD EPYC).", "HSE06-D3(BJ) single point in our DFT code, with a search for lower electronic states, 2 runs (145 atoms): 21 to 22 s each on one H200."]}